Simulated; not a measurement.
{"property": "how strain changes a point defect's energies", "host": "wurtzite AlN", "formula": "AlN", "defect": "Sc on a site of Al paired with Sc on a site of Al", "symbol": "Sc_Al–Sc_Al", "method": "Plane-wave PAW DFT, in a supercell of 300 sites with one k-point at Γ, Gaussian smearing of 0.01 eV and no symmetry, at 0 K and without vibrations, dispersion or spin–orbit coupling. Each charge starts from its own lowest site, structure and spin, which a search of many sites, rebonded shapes and random moves had found in r²SCAN and HSE06, without strain and with an older build. HSE06 relaxed the atoms to 0.005 eV/Å without strain, and to 0.01 at each strain of the series. DD-r²SCAN and r²SCAN each moved the atoms again, without strain. Each method has its own lattice and elastic constants, and its cutoff's middle is 510 eV in HSE06, 570 eV in DD-r²SCAN and 570 eV in r²SCAN. DD-r²SCAN is a dielectric-dependent global hybrid on r²SCAN, whose 23.6% of exact exchange is the inverse of r²SCAN's optical permittivity. G₀W₀ gives only the slope of the host's gap, on r²SCAN's orbitals and lattice and among 6×6×2 k-points, and warned that its gap or screening isn't converged. Each relaxed cell was searched for lower electronic states, with an open shell's net spin held. A strained one starts from the unstrained structure and magnetic order, so another form may come lower under strain. Dipoles come from the stress less the perfect supercell's, averaged over the defect's own symmetry. Charged formation energies have Kumagai and Oba's correction, with r²SCAN's static permittivity and its slope in the strain. Their dipoles take the band edge's own slope, in place of the program's estimated offset.", "known_error": "Against measurements, and as a share of their mean size, HSE06 missed the volumes of 12 dopants in Si, Ge, GaAs and diamond by 20% on average, the pressure shifts of 16 levels in Si, Ge, GaAs and InP by 19%, and the traceless dipoles of 6 defects in Si and diamond by 26%, with every clear sign right. Most of those levels' shifts are largely the band's own. No other host was checked, and so no oxide or nitride.", "definitions": "Strain and stress are positive in tension. The conventional cell's a lies along x and its b in the plane of x and y, and tensors are listed as xx, yy, zz, yz, xz and xy. The elastic dipole is minus the formation energy's slope in the strain, with the atoms' chemical potentials fixed. The relaxation volume is that energy's slope in the pressure, where 1 Å³ is 6.24 meV/GPa. It's the crystal's change of volume at a fixed number of sites. An atom's listed neighbours are only its nearest, and may leave out bonds that are over about a tenth longer. A charged defect's values depend on where its electrons go, and have the Fermi level tied to the valence band's top unless they name the conduction band. Where a strain splits either edge, dipoles and slopes take its mean, while the series takes the highest valence state and the lowest conduction one. Under biaxial strain the crystal is a film on the named plane with a free face, and under uniaxial stress a bar along the named direction with free sides, both by linear elasticity. Slopes are for the printed orientation under each equivalent plane or direction. The series takes at each sign the one that lowers the energy most, as if the defect could turn. Each charge is oriented and turned by itself, so the difference of two charges' printed slopes needn't be a level's. The values hold only for the printed form and its copies under the host's symmetry. Any form on an unlike site or along an unlike bond (basal instead of along c, or the reverse) wasn't strained, though it can lie close in energy and have slopes of the other sign.", "notes": [], "host_crystal": {"space_group": "P6_3mc", "a_b_c_Å": {"HSE06": [3.105, 3.105, 4.968], "DD-r²SCAN": [3.094, 3.094, 4.951], "r²SCAN": [3.107, 3.107, 4.979]}, "volume_per_atom_Å3": {"HSE06": 10.37, "DD-r²SCAN": 10.26, "r²SCAN": 10.41}, "bulk_modulus_GPa": {"HSE06": 212, "DD-r²SCAN": 220, "r²SCAN": 210}, "elastic_constants_in_HSE06_GPa": {"C11": 406, "C12": 140, "C13": 110, "C33": 381, "C44": 123, "C66": 133}, "band_gap_eV": {"HSE06": 5.62, "DD-r²SCAN": 6.79, "r²SCAN": 4.91}, "gap_under_pressure_meV_per_GPa": {"HSE06": 43.7, "DD-r²SCAN": 43.8, "r²SCAN": 42.1, "G₀W₀": 47.5}, "dipole_to_add_per_unit_charge_for_the_conduction_band_in_HSE06_eV": [12.2, 12.2, 4.4, 0.0, 0.0, 0.0]}, "states": [{"charge": 0, "net_spin_μB": 0, "structure_in_HSE06": {"point_group_within_0.1_Å": "m", "in_words": "One Sc has 4 N at 2.03 to 2.06 Å, and lies on a site of Al, which in the perfect crystal has 4 neighbours at a mean 1.89 Å. One Sc has 4 N at 2.03 to 2.05 Å, and lies on a site of Al, which in the perfect crystal has 4 neighbours at a mean 1.89 Å.", "nearest_atoms_Å": ["Sc 0.80 0.46 -1.28", "Sc -0.80 -0.46 1.28", "N 0.90 0.52 0.77", "N 2.48 -0.54 -1.81", "N 0.77 2.42 -1.81", "N -2.48 0.53 0.69", "N -0.79 -2.41 0.69", "N -0.93 -0.54 -1.74", "N -0.79 -0.46 3.34"]}, "Bader_charges_and_volumes_in_HSE06": "Sc +1.93 e and 9.0 Å³; Sc +1.92 e and 8.9 Å³; the perfect host's Al +2.48 e and 3.7 Å³; the perfect host's N -2.48 e and 17.0 Å³", "elastic_dipole_eV": {"HSE06": [21.9, 22.1, 12.1, 0.1, 0.2, -0.2], "DD-r²SCAN": [23.1, 23.4, 12.6, 0.1, 0.2, -0.2], "r²SCAN": [21.8, 22.0, 12.0, 0.1, 0.2, -0.2]}, "relaxation_volume_Å3": {"HSE06": 13.8, "DD-r²SCAN": 14.0, "r²SCAN": 13.9}, "slopes_of_the_formation_energy": {"meV_per_%_of_biaxial_strain": {"(0 0 1)": {"HSE06": -371, "DD-r²SCAN": -394, "r²SCAN": -372}}, "meV_per_%_of_strain_under_uniaxial_stress": {"[1 0 0], [1 1 0]": {"HSE06": -130, "DD-r²SCAN": -139, "r²SCAN": -131}, "[0 1 0]": {"HSE06": -134, "DD-r²SCAN": -143, "r²SCAN": -135}}}}, {"charge": -1, "net_spin_μB": 1, "structure_in_HSE06": {"point_group_within_0.04_Å": "m", "in_words": "One Sc has 4 N at 2.03 to 2.12 Å, and lies on a site of Al, which in the perfect crystal has 4 neighbours at a mean 1.89 Å. A second has the same distances. The largest moments, in μB, are 0.29 on Sc and 0.29 on Sc.", "nearest_atoms_Å": ["Sc 0.75 -1.29 0.00", "Sc -0.75 1.29 0.00", "N 1.02 0.59 -0.72", "N -2.48 0.40 -0.66", "N -0.89 -2.35 -0.66", "N 0.84 -1.34 2.10", "N -0.74 1.39 2.10", "N -0.73 3.32 -0.60", "N 2.51 -2.29 -0.60"]}, "Bader_charges_and_volumes_in_HSE06": "Sc +1.73 e and 9.9 Å³; Sc +1.73 e and 9.9 Å³", "elastic_dipole_eV": {"HSE06": [27.4, 26.1, 13.6, -0.1, -0.2, 1.1], "DD-r²SCAN": [28.7, 27.2, 14.5, -0.1, -0.1, 1.2], "r²SCAN": [27.0, 25.8, 13.5, -0.1, -0.2, 1.1]}, "relaxation_volume_Å3": {"HSE06": 16.5, "DD-r²SCAN": 16.6, "r²SCAN": 16.5}, "relaxation_volume_with_the_Fermi_level_at_the_conduction_band_Å3": {"HSE06": 9.5, "DD-r²SCAN": 9.6, "r²SCAN": 9.7}, "slopes_of_the_formation_energy": {"meV_per_%_of_biaxial_strain": {"(0 0 1)": {"HSE06": -456, "DD-r²SCAN": -477, "r²SCAN": -454}}, "meV_per_%_of_strain_under_uniaxial_stress": {"[1 0 0], [1 1 0]": {"HSE06": -170, "DD-r²SCAN": -179, "r²SCAN": -170}, "[0 1 0]": {"HSE06": -145, "DD-r²SCAN": -152, "r²SCAN": -146}}}}], "levels": [{"transition": "(0/-1)", "notes": ["These charges' lowest forms are different centres, on unlike sites, along unlike axes or with their parts exchanged. So this level and its shifts hold only if the defect can move from one to the other."], "above_the_valence_band_eV": {"HSE06": 5.21, "DD-r²SCAN": 5.75, "r²SCAN": 4.61}, "growth_of_its_distance_from_the_valence_band_meV_per_GPa": {"HSE06": 16, "DD-r²SCAN": 17, "r²SCAN": 16}, "growth_of_its_distance_from_the_conduction_band_meV_per_GPa": {"HSE06": 27, "DD-r²SCAN": 27, "r²SCAN": 26}}], "agreement_of_the_methods": "Each of the defect's volumes and slopes has 3 methods. Of the 11 that aren't close to zero, they agree on every sign, and their range is a median 4% of the largest size. They agree on the order of the charges' volumes.", "series_in_HSE06": {"hydrostatic_pressure": {"volume_change_%": [-1.5, 0.0, 1.5], "pressure_GPa": [3.27, 0.0, -3.08], "band_gap_eV": [5.761, 5.623, 5.485], "charge_0": {"change_in_formation_energy_meV": [278, 0, -271], "mean_distance_from_Sc_to_its_4_nearest_N_Å": [2.032, 2.04, 2.049]}, "charge_-1": {"change_in_formation_energy_meV": [330, 0, -323], "mean_distance_from_Sc_to_its_4_nearest_N_Å": [2.066, 2.076, 2.086]}, "(0/-1)_between_different_centres_above_the_valence_band_eV": [5.263, 5.211, 5.159]}, "biaxial_strain_on_(0 0 1)": {"strain_%": [-2.0, -1.0, 0.0, 1.0, 2.0], "stress_GPa": [-10.51, -5.05, 0.0, 4.65, 8.92], "volume_change_per_unit_strain": 1.42, "band_gap_eV": [6.014, 5.84, 5.623, 5.405, 5.189], "rise_of_the_valence_top_beyond_its_mean_slope_meV": [28, -2, 0, -4, -15], "charge_0": {"change_in_formation_energy_meV": [722, 367, 0, -374, -751], "mean_distance_from_Sc_to_its_4_nearest_N_Å": [2.018, 2.029, 2.04, 2.051, 2.064]}, "charge_-1": {"change_in_formation_energy_meV": [850, 450, 0, -459, -925], "mean_distance_from_Sc_to_its_4_nearest_N_Å": [2.057, 2.066, 2.076, 2.086, 2.097]}, "(0/-1)_between_different_centres_above_the_valence_band_eV": [5.339, 5.294, 5.211, 5.126, 5.037]}, "uniaxial_stress_along_[1 0 0]_unless_another_is_named": {"strain_%": [-1.0, 0.0, 1.0], "stress_GPa": [-3.53, 0.0, 3.35], "volume_change_per_unit_strain": 0.51, "band_gap_eV": [5.698, 5.623, 5.544], "charge_0": {"direction": ["[1 0 0]", null, "[0 1 0]"], "change_in_formation_energy_meV": [126, 0, -138], "mean_distance_from_Sc_to_its_4_nearest_N_Å": [2.037, 2.04, 2.045]}, "charge_-1": {"direction": ["[0 1 0]", null, "[1 0 0]"], "change_in_formation_energy_meV": [143, 0, -173], "mean_distance_from_Sc_to_its_4_nearest_N_Å": [2.074, 2.076, 2.08]}, "(0/-1)_between_different_centres_above_the_valence_band_eV": [5.227, 5.211, 5.176]}}, "run_times": ["HSE06 relaxation and search for lower states of the perfect supercell, in the DFT code (300 atoms): 30 s on one H100.", "HSE06 relaxation and search for lower states, in the DFT code, 2 runs (300 atoms): 35 s each on one H100.", "HSE06 relaxations and searches for lower states under strain of the perfect supercell, in the DFT code, 4 runs (300 atoms): 50 to 97 s each on one H200.", "HSE06 relaxations and searches for lower states under strain, in the DFT code, 2 runs (300 atoms): 213 to 217 s each on one H100.", "DD-r²SCAN relaxation and search for lower states of the perfect supercell, in the DFT code (300 atoms): 43 s on one H200.", "DD-r²SCAN relaxation and search for lower states, in the DFT code, 2 runs (300 atoms): 49 to 54 s each on one H100.", "r²SCAN relaxation and search for lower states of the perfect supercell, in the DFT code (300 atoms): 66 s on 16 vCPUs (AMD EPYC).", "r²SCAN relaxation and search for lower states, in the DFT code, 2 runs (300 atoms): 182 to 274 s each on 16 vCPUs (AMD EPYC 9755, Intel Xeon 6975P-C)."]}